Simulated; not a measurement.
{"material": "Fm-3m HfO₂(110) on F-43m InP(110)", "family": "junctions of semiconductors and insulators", "design": {"substrate": "InP", "film": "HfO2 Fm-3m", "fit": 1}, "method": "One abrupt interface between two stoichiometric slabs in vacuum, at 0 K, with the film strained to the substrate. Indices are on the axes of each space group's standard setting. Each crystal was relaxed beforehand in r²SCAN+rVV10 in VASP. The learned potential PET-MAD ranked its faces and endings, and with D3 chose the arrangement, and but for magnetic metals and some other magnets set the film's thinning and inner displacements and each slab's far face, which DFT holds as they are. r²SCAN+rVV10 in our DFT code (PAW, 480 eV, dipole correction) relaxed up to 6 Å on each side of the interface, and the same atoms of each slab alone, for up to three pairs of endings. The values are those of the pair with the highest work of separation less the cost of its two cuts, which is the potential's less what the bare slabs gain in DFT. Band edges are those of the unstrained bulk crystals in HSE06, plus any spin–orbit shift from r²SCAN in VASP, lined up by the atoms' potentials in each slab's middle, and followed to the interface along any field there.", "check_against_measurements": {"summary": "The valence offsets were compared with published measurements on 103 pairs, whatever face was measured, and the conduction offsets on 40, many of them derived from measured gaps. They were 0.91 and 0.93 eV off (root mean square). Half of the valence offsets were within 0.38 eV, but 19 missed by over 1 eV, and the worst by 3.9 eV. Sorted afterwards, those with a face that is said to be made neutral by a partly filled plane, or with a warning of a field, did no better than predicting no change, and those with a gap of over 6 eV were about 1.2 eV off. The work and the dipole are unchecked. About a fifth of the library was added after this comparison: most of its magnets, ordered alloys and semimetals, every crystal of over 24 atoms, and those with Pr, Nd or a noble gas.", "properties": {"valence offset": {"bar": "missed, with a mean error in a change of 0.92 eV, against a bar of 0.35 and 1.76 for predicting no change", "least_change_taken_as_resolved": "0.95 eV"}, "conduction offset": {"bar": "missed, with a mean error in a change of 0.70 eV, against a bar of 0.35 and 1.42 for predicting no change", "least_change_taken_as_resolved": "0.95 eV"}}}, "known_limit": "Our DFT code often warns that a k-mesh, which is shifted off Γ, lacks the crystal's symmetry. For 107 bulk crystals with that warning, the HSE06 gaps were within 0.1 eV of VASP's. Its effect on the slabs is untested.", "warnings": ["Nothing tests how far the two crystals would react in time, or whether this interface could be grown. Other faces, endings or oxygen contents can give very different values."], "caution": "Some of these results are doubtful; see the notes after them.", "substrate": {"formula": "InP", "space_group": "F-43m", "lattice_lengths_A": [5.886, 5.886, 5.886], "face": "(110)", "cells_in_the_ending": 1, "outer_planes_before_relaxing": "InP, InP at 2.1 Å", "on_the_relaxed_bare_face": "each element's outermost atom lies at a depth of 0.0 Å for P and 0.7 Å for In", "hse06_gap_eV": 1.38, "r2scan_rvv10_gap_without_spin_orbit_coupling_eV": 1.06, "spin_orbit_coupling_included": true, "bare_ionisation_energy_eV": 5.61, "bare_electron_affinity_eV": 4.23}, "film": {"formula": "HfO2", "space_group": "Fm-3m", "lattice_lengths_A": [5.038, 5.038, 5.038], "face": "(110)", "cells_in_the_ending": 1, "outer_planes_before_relaxing": "HfO₂, HfO₂ at 1.8 Å", "on_the_relaxed_bare_face": "each element's outermost atom lies at a depth of 0.0 Å for O and 0.3 Å for Hf", "note": "The lattice lengths are the unstrained crystal's, and the bare levels the strained film's.", "hse06_gap_eV": 5.43, "r2scan_rvv10_gap_without_spin_orbit_coupling_eV": 4.29, "spin_orbit_coupling_included": true, "bare_ionisation_energy_eV": 6.69, "bare_electron_affinity_eV": 1.26}, "fit": "4 cells of HfO₂(110) on 3 of InP(110), with [1-10] along [1-1-2], in 73.5 Å² and 198 atoms; the film is strained by +1.2% and +1.2% in the plane and −0.9% along its normal", "values": {"valence_offset_eV": -2.94, "conduction_offset_eV": 1.11, "work_of_separation_J_per_m2": 0.88, "shortest_distance_across_A": 2.03, "interface_dipole_eV": -1.86, "alignment": "straddling (type I), with the lower conduction edge in InP and the higher valence edge in InP"}, "standard_errors": {}, "definitions": {"valence_offset_eV": "The film's valence edge less the substrate's.", "conduction_offset_eV": "The film's conduction edge less the substrate's.", "work_of_separation_J_per_m2": "The energy to part the interface into two relaxed slabs, with the film still strained.", "shortest_distance_across_A": "The shortest distance between an atom of the substrate and one of the film.", "interface_dipole_eV": "How far joining raises the film's levels against the substrate's, from where a common vacuum level puts them."}, "search": ["the learned potential PET-MAD, with D3's dispersion, relaxed 32 placings, and has a work of separation of 0.99 J/m² for this one", "InP ends, before relaxing and in one cell of its face, in InP, InP at 2.1 Å", "HfO₂ ends, before relaxing and in one cell of its face, in HfO₂, HfO₂ at 1.8 Å"], "other_endings": [], "bonding": "shortest distance across 2.03 Å (O–In, the film's atom first); contacts within 1.17 times their covalent radii and 0.7 Å of both atoms' shortest: O–In 2.7 per nm² at 2.03–2.08 Å, Hf–P 2.7 per nm² at 2.71–2.85 Å", "structure": {"cell_A": [[4.162, 5.886, 0.0], [-8.324, 5.886, 0.0], [0.0, 0.0, 56.0]], "symbols": "In P In P In P In P In P In P In P In P In P In P In P In P In P In P In P In P In P In P In P In P In P In P In P In P In P In P In P In P In P In P In P In P In P Hf O O Hf O O Hf O O Hf O O Hf O O Hf O O Hf O O Hf O O Hf O O Hf O O Hf O O Hf O O Hf O O Hf O O Hf O O Hf O O Hf O O Hf O O Hf O O Hf O O Hf O O Hf O O Hf O O Hf O O Hf O O Hf O O Hf O O Hf O O Hf O O Hf O O Hf O O Hf O O Hf O O Hf O O Hf O O Hf O O Hf O O Hf O O Hf O O Hf O O Hf O O Hf O O Hf O O Hf O O", "substrate_atoms": 66, "positions_from_the_learned_potential_A": [[-4.16, 5.47, 7.81], [-2.08, 10.12, 7.14], [-2.08, 8.82, 9.36], [-4.16, 7.35, 9.46], [-4.16, 5.87, 11.56], [-2.08, 10.27, 11.5], [-2.08, 8.83, 13.6], [-4.16, 7.36, 13.6], [-4.16, 5.89, 15.69], [-2.08, 10.3, 15.69], [-2.08, 8.83, 17.77], [-4.16, 7.36, 17.77], [-4.16, 5.89, 19.85], [-2.08, 10.3, 19.85], [-2.08, 8.83, 21.93], [-4.16, 7.36, 21.93], [-4.16, 5.81, 23.96], [-2.1, 10.24, 24.08], [-2.16, 8.75, 26.27], [-4.19, 7.25, 26.01], [-4.19, 5.65, 28.01], [-2.16, 10.16, 28.45], [-4.16, 11.35, 7.81], [2.08, 4.23, 7.14], [-6.24, 8.82, 9.36], [0.0, 1.47, 9.46], [-4.16, 11.75, 11.56], [2.08, 4.38, 11.5], [2.08, 2.94, 13.6], [0.0, 1.47, 13.6], [0.0, 0.0, 15.69], [2.08, 4.41, 15.69], [2.08, 2.94, 17.77], [0.0, 1.47, 17.77], [0.0, 0.0, 19.85], [2.08, 4.41, 19.85], [2.08, 2.94, 21.93], [0.0, 1.47, 21.93], [-4.17, 11.73, 23.97], [2.06, 4.39, 23.99], [-6.23, 8.76, 26.07], [-0.02, 1.46, 26.04], [-4.25, 11.36, 27.69], [2.04, 4.15, 28.2], [-0.0, 5.47, 7.81], [-2.08, 4.23, 7.14], [-2.08, 2.93, 9.36], [0.0, 7.35, 9.46], [0.0, 5.87, 11.56], [-2.08, 4.38, 11.5], [-2.08, 2.94, 13.6], [-0.0, 7.36, 13.6], [0.0, 5.89, 15.69], [-2.08, 4.41, 15.69], [-2.08, 2.94, 17.77], [-0.0, 7.36, 17.77], [0.0, 5.89, 19.85], [-2.08, 4.41, 19.85], [-2.08, 2.94, 21.93], [-0.0, 7.36, 21.93], [-0.0, 5.9, 24.0], [-2.05, 4.38, 24.05], [-2.03, 3.02, 26.29], [0.03, 7.5, 25.96], [0.24, 5.88, 27.85], [-1.89, 4.56, 28.32], [0.66, 7.75, 48.52], [0.67, 5.54, 48.79], [-5.46, 9.87, 48.86], [1.74, 4.78, 47.26], [3.71, 5.6, 47.03], [-0.41, 4.1, 46.96], [-1.01, 4.51, 44.99], [1.29, 5.11, 45.2], [-4.94, 9.5, 45.03], [2.09, 4.53, 43.34], [-6.24, 8.21, 43.34], [2.1, 6.74, 43.34], [-1.03, 4.53, 41.57], [1.04, 5.27, 41.58], [-5.19, 9.68, 41.57], [2.09, 4.53, 39.81], [-6.24, 8.21, 39.81], [0.02, 3.79, 39.81], [-1.03, 4.53, 38.05], [1.04, 5.27, 38.05], [-5.19, 9.68, 38.05], [2.09, 4.53, 36.28], [-6.24, 8.21, 36.28], [0.02, 3.79, 36.28], [-1.02, 4.52, 34.55], [1.09, 5.19, 34.59], [-5.09, 9.67, 34.5], [2.09, 4.57, 32.86], [-6.39, 8.35, 32.86], [0.02, 4.1, 32.51], [-1.43, 4.49, 31.04], [1.03, 7.2, 29.2], [-5.3, 9.87, 31.04], [-3.5, 10.7, 48.52], [-3.49, 8.48, 48.79], [-1.29, 6.93, 48.86], [-2.42, 7.72, 47.26], [-0.45, 8.54, 47.03], [-4.57, 7.04, 46.96], [-5.17, 7.45, 44.99], [-2.88, 8.05, 45.2], [-0.77, 6.56, 45.03], [-2.07, 7.47, 43.34], [-2.08, 5.27, 43.34], [-2.07, 9.68, 43.34], [-5.19, 7.47, 41.57], [-3.12, 8.21, 41.58], [-1.03, 6.74, 41.57], [-2.07, 7.47, 39.81], [-2.08, 5.27, 39.81], [-4.15, 6.74, 39.81], [-5.19, 7.47, 38.05], [-3.12, 8.21, 38.05], [-1.03, 6.74, 38.05], [-2.07, 7.47, 36.28], [-2.08, 5.27, 36.28], [-4.15, 6.74, 36.28], [-5.22, 7.47, 34.54], [-3.02, 8.2, 34.37], [-0.96, 6.63, 34.52], [-2.14, 7.35, 32.65], [-2.24, 5.27, 32.83], [-4.38, 6.65, 32.61], [-5.19, 7.76, 31.04], [-3.15, 8.47, 31.31], [-0.93, 6.5, 31.05], [-1.42, 4.81, 48.52], [-1.41, 2.59, 48.79], [-7.54, 6.93, 48.86], [-0.34, 1.84, 47.26], [1.63, 2.65, 47.03], [1.67, 7.04, 46.96], [1.07, 7.45, 44.99], [-0.79, 2.16, 45.2], [-7.02, 6.56, 45.03], [0.01, 1.59, 43.34], [-4.16, 11.16, 43.34], [0.02, 3.79, 43.34], [1.05, 7.47, 41.57], [-1.04, 2.33, 41.58], [-7.27, 6.74, 41.57], [0.01, 1.59, 39.81], [-4.16, 11.16, 39.81], [2.1, 6.74, 39.81], [1.05, 7.47, 38.05], [-1.04, 2.33, 38.05], [-7.27, 6.74, 38.05], [0.01, 1.59, 36.28], [-4.16, 11.16, 36.28], [2.1, 6.74, 36.28], [0.99, 7.42, 34.51], [-0.97, 2.28, 34.33], [-7.17, 6.69, 34.56], [0.04, 1.7, 32.56], [-4.36, 11.4, 32.79], [1.6, 6.6, 32.58], [0.84, 7.71, 31.01], [-1.24, 2.42, 31.13], [-7.07, 6.68, 30.98], [-5.59, 7.75, 48.52], [-5.57, 5.54, 48.79], [-3.37, 3.98, 48.86], [-4.5, 4.78, 47.26], [-2.54, 5.6, 47.03], [-2.49, 9.98, 46.96], [-3.09, 10.4, 44.99], [-4.96, 5.11, 45.2], [-2.86, 3.61, 45.03], [-4.15, 4.53, 43.34], [0.0, 8.21, 43.34], [-4.15, 6.74, 43.34], [-3.11, 10.42, 41.57], [-5.2, 5.27, 41.58], [-3.11, 3.79, 41.57], [-4.15, 4.53, 39.81], [0.0, 8.21, 39.81], [-2.07, 9.68, 39.81], [-3.11, 10.42, 38.05], [-5.2, 5.27, 38.05], [-3.11, 3.79, 38.05], [-4.15, 4.53, 36.28], [0.0, 8.21, 36.28], [-2.07, 9.68, 36.28], [-3.09, 10.49, 34.55], [-5.11, 5.26, 34.62], [-3.06, 3.7, 34.52], [-4.2, 4.51, 32.91], [-0.33, 8.35, 32.84], [-6.25, 4.46, 32.62], [-3.35, 10.52, 31.1], [-4.58, 6.97, 29.47], [-3.41, 3.93, 31.03]], "relaxed_positions_A": [[-4.16, 5.47, 7.81], [-2.08, 10.12, 7.14], [-2.08, 8.82, 9.36], [-4.16, 7.35, 9.46], [-4.16, 5.87, 11.56], [-2.08, 10.27, 11.5], [-2.08, 8.83, 13.6], [-4.16, 7.36, 13.6], [-4.16, 5.89, 15.69], [-2.08, 10.3, 15.69], [-2.08, 8.83, 17.77], [-4.16, 7.36, 17.77], [-4.16, 5.89, 19.85], [-2.08, 10.3, 19.85], [-2.08, 8.83, 21.93], [-4.16, 7.36, 21.93], [-4.16, 5.81, 23.95], [-2.11, 10.24, 24.1], [-2.17, 8.75, 26.26], [-4.18, 7.24, 26.03], [-4.2, 5.64, 28.01], [-2.19, 10.17, 28.49], [-4.16, 11.35, 7.81], [2.08, 4.23, 7.14], [-6.24, 8.82, 9.36], [0.0, 1.47, 9.46], [-4.16, 11.75, 11.56], [2.08, 4.38, 11.5], [2.08, 2.94, 13.6], [0.0, 1.47, 13.6], [0.0, 0.0, 15.69], [2.08, 4.41, 15.69], [2.08, 2.94, 17.77], [0.0, 1.47, 17.77], [0.0, 0.0, 19.85], [2.08, 4.41, 19.85], [2.08, 2.94, 21.93], [0.0, 1.47, 21.93], [-4.18, 11.72, 23.95], [2.05, 4.39, 24.01], [-6.23, 8.73, 26.06], [-0.03, 1.45, 26.04], [-4.3, 11.37, 27.71], [2.03, 4.09, 28.23], [-0.0, 5.47, 7.81], [-2.08, 4.23, 7.14], [-2.08, 2.93, 9.36], [0.0, 7.35, 9.46], [0.0, 5.87, 11.56], [-2.08, 4.38, 11.5], [-2.08, 2.94, 13.6], [0.0, 7.36, 13.6], [0.0, 5.89, 15.69], [-2.08, 4.41, 15.69], [-2.08, 2.94, 17.77], [0.0, 7.36, 17.77], [0.0, 5.89, 19.85], [-2.08, 4.41, 19.85], [-2.08, 2.94, 21.93], [0.0, 7.36, 21.93], [-0.0, 5.91, 23.99], [-2.04, 4.39, 24.06], [-2.02, 3.03, 26.26], [0.03, 7.51, 25.98], [0.26, 5.84, 27.82], [-1.89, 4.56, 28.33], [0.66, 7.78, 48.52], [0.68, 5.56, 48.79], [-5.45, 9.9, 48.85], [1.74, 4.81, 47.26], [3.71, 5.62, 47.02], [-0.41, 4.12, 46.96], [-1.01, 4.54, 44.99], [1.29, 5.13, 45.2], [-4.94, 9.53, 45.03], [2.09, 4.56, 43.34], [-6.24, 8.24, 43.34], [2.1, 6.76, 43.34], [-1.03, 4.56, 41.57], [1.05, 5.3, 41.57], [-5.19, 9.71, 41.57], [2.09, 4.56, 39.81], [-6.24, 8.24, 39.81], [0.02, 3.82, 39.81], [-1.03, 4.56, 38.04], [1.05, 5.3, 38.04], [-5.19, 9.71, 38.04], [2.09, 4.56, 36.28], [-6.24, 8.24, 36.28], [0.02, 3.82, 36.28], [-1.01, 4.54, 34.51], [1.1, 5.22, 34.59], [-5.08, 9.68, 34.5], [2.09, 4.6, 32.85], [-6.41, 8.38, 32.88], [0.01, 4.15, 32.51], [-1.46, 4.53, 31.01], [1.06, 7.11, 29.25], [-5.3, 9.91, 31.05], [-3.5, 10.72, 48.52], [-3.49, 8.51, 48.79], [-1.29, 6.95, 48.85], [-2.42, 7.75, 47.26], [-0.45, 8.57, 47.02], [-4.57, 7.07, 46.96], [-5.17, 7.48, 44.99], [-2.87, 8.08, 45.2], [-0.77, 6.58, 45.03], [-2.07, 7.5, 43.34], [-2.08, 5.3, 43.34], [-2.06, 9.71, 43.34], [-5.19, 7.5, 41.57], [-3.12, 8.24, 41.57], [-1.02, 6.76, 41.57], [-2.07, 7.5, 39.81], [-2.08, 5.3, 39.81], [-4.15, 6.76, 39.81], [-5.19, 7.5, 38.04], [-3.12, 8.24, 38.04], [-1.02, 6.76, 38.04], [-2.07, 7.5, 36.28], [-2.08, 5.3, 36.28], [-4.15, 6.76, 36.28], [-5.21, 7.5, 34.51], [-3.01, 8.22, 34.39], [-0.95, 6.64, 34.53], [-2.14, 7.38, 32.64], [-2.26, 5.31, 32.84], [-4.4, 6.69, 32.62], [-5.2, 7.79, 31.02], [-3.17, 8.52, 31.35], [-0.96, 6.55, 31.08], [-1.42, 4.84, 48.52], [-1.41, 2.62, 48.79], [-7.54, 6.95, 48.85], [-0.34, 1.86, 47.26], [1.63, 2.68, 47.02], [1.67, 7.07, 46.96], [1.08, 7.48, 44.99], [-0.79, 2.19, 45.2], [-7.02, 6.58, 45.03], [0.01, 1.62, 43.34], [-4.16, 11.18, 43.34], [0.02, 3.82, 43.34], [1.05, 7.5, 41.57], [-1.04, 2.36, 41.57], [-7.27, 6.76, 41.57], [0.01, 1.62, 39.81], [-4.16, 11.18, 39.81], [2.1, 6.76, 39.81], [1.05, 7.5, 38.04], [-1.04, 2.36, 38.04], [-7.27, 6.76, 38.04], [0.01, 1.62, 36.28], [-4.16, 11.18, 36.28], [2.1, 6.76, 36.28], [0.99, 7.45, 34.48], [-0.95, 2.3, 34.35], [-7.15, 6.71, 34.58], [0.04, 1.73, 32.54], [-4.37, 11.45, 32.82], [1.58, 6.64, 32.58], [0.82, 7.73, 30.99], [-1.26, 2.47, 31.16], [-7.09, 6.73, 31.0], [-5.58, 7.78, 48.52], [-5.57, 5.56, 48.79], [-3.37, 4.01, 48.85], [-4.5, 4.81, 47.26], [-2.53, 5.62, 47.02], [-2.49, 10.01, 46.96], [-3.09, 10.42, 44.99], [-4.95, 5.13, 45.2], [-2.85, 3.64, 45.03], [-4.15, 4.56, 43.34], [0.01, 8.24, 43.34], [-4.15, 6.76, 43.34], [-3.11, 10.45, 41.57], [-5.2, 5.3, 41.57], [-3.1, 3.82, 41.57], [-4.15, 4.56, 39.81], [0.01, 8.24, 39.81], [-2.06, 9.71, 39.81], [-3.11, 10.45, 38.04], [-5.2, 5.3, 38.04], [-3.1, 3.82, 38.04], [-4.15, 4.56, 36.28], [0.01, 8.24, 36.28], [-2.06, 9.71, 36.28], [-3.09, 10.52, 34.52], [-5.1, 5.27, 34.62], [-3.04, 3.72, 34.53], [-4.2, 4.54, 32.9], [-0.35, 8.39, 32.88], [-6.25, 4.51, 32.61], [-3.35, 10.55, 31.07], [-4.52, 6.92, 29.55], [-3.43, 3.96, 31.03]], "largest_force_eV_per_A": 0.026}, "notes_on_the_results": {"warnings": ["The joined cell has rearranged, moving an atom of O in HfO₂ by 2.5 Å, and another search could end elsewhere.", "The crystals have begun to react or mix, and the values include that. These atoms have lost at least half of their shortest bonds to their own crystal, and are bonded to the other: 2 O of HfO₂ (from Hf to In)."]}, "run_times": ["structure search with the learned potential PET-MAD and D3 (198 atoms): 826 s on 16 vCPUs (AMD EPYC).", "r²SCAN+rVV10 potentials and edges of a bulk crystal in our DFT code, 2 runs (2 to 3 atoms): 7 to 13 s each on 16 vCPUs (Intel Xeon).", "HSE06 band edges of a bulk crystal in our DFT code, 2 runs (2 to 3 atoms): 8 to 19 s each on 16 vCPUs (Intel Xeon).", "r²SCAN+rVV10 relaxation of a slab in our DFT code, 3 runs (66 to 198 atoms): 34 to 633 s each on 16 vCPUs (AMD EPYC).", "r²SCAN+rVV10 single point of a slab in our DFT code, 3 runs (66 to 198 atoms): 29 to 290 s each on 16 vCPUs (AMD EPYC)."]}